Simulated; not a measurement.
{"formula": "Y2WO3(SeO3)3", "space_group": "P-1", "property": "effective masses", "method": {"name": "r²SCAN without spin–orbit coupling or phonons, as the bare bands' conductivity masses, averaged over each edge's carriers at 300 K", "program": "The DFT code and BoltzTraP2 26.3.1"}, "notes": ["A carrier's mass is the harmonic mean over directions.", "The distance to the next band is the least at one k-point, among the states within 0.1 eV of the edge.", "Spin–orbit coupling on its heavy atoms can change the masses markedly.", "Values are capped at 50 mₑ. A heavier mass is only rough, and the interpolation's noise can make it far too light.", "Coordinates of k are in the reciprocal axes of the conventional cell.", "The remaining notes are on the crystal's structure and ground state.", "In a wide-gap oxide of Ti, V, Nb, Ta, Mo or W, the gap in r²SCAN is typically 0 to 15% below the measured edge of absorption, by our tests."], "caution": "Some of these results are doubtful; see the notes after them.", "structure": {"cell": {"a": 6.518, "b": 7.101, "c": 10.737, "alpha": 84.99, "beta": 73.38, "gamma": 86.36}, "sites": [["Y", "2i", 0.2062, 0.1824, 0.1668], ["Y", "2i", 0.2681, 0.3615, 0.4918], ["W", "2i", 0.2765, 0.1043, 0.7929], ["Se", "2i", 0.2025, 0.6603, 0.2167], ["Se", "2i", 0.2105, 0.8588, 0.5071], ["Se", "2i", 0.3416, 0.6346, 0.8574], ["O", "2i", 0.0412, 0.1918, 0.3927], ["O", "2i", 0.0571, 0.8728, 0.1965], ["O", "2i", 0.0818, 0.6007, 0.3819], ["O", "2i", 0.1006, 0.4998, 0.1485], ["O", "2i", 0.1773, 0.8286, 0.8196], ["O", "2i", 0.2144, 0.1648, 0.9552], ["O", "2i", 0.2807, 0.0372, 0.5849], ["O", "2i", 0.3079, 0.3256, 0.7001], ["O", "2i", 0.3572, 0.6624, 0.5414], ["O", "2i", 0.4275, 0.3483, 0.2703], ["O", "2i", 0.4473, 0.7258, 0.9626], ["O", "2i", 0.452, 0.9778, 0.2328]], "relaxed_in": "r²SCAN", "starting_structure": "a guess, made by putting other elements into another crystal's structure, and relaxing or resizing it with learned potentials"}, "values": {"electron_mass_mₑ": 8.5, "electron_masses_by_direction_mₑ": {"at 12° from b": 4.5, "at 16° from a": 8.9, "at 2° from the normal to the ab plane": "over 50"}, "electron_density_of_states_mass_mₑ": 8.8, "effective_density_of_conduction_states_at_300_K_per_cm3": 6.6e+20, "conduction_bottom_at": "zone-boundary point k = (0.5, 0.5, 0.5)", "distance_to_the_next_conduction_band_eV": 0.03, "hole_mass_mₑ": 5.7, "hole_masses_by_direction_mₑ": {"at 26° from the normal to the ac plane": 3.9, "at 18° from [10−1]": 6.7, "at 16° from [111]": 8.0}, "hole_density_of_states_mass_mₑ": 5.8, "effective_density_of_valence_states_at_300_K_per_cm3": 3.5e+20, "valence_top_at": "zone-boundary point k = (0, 0.5, 0.5)", "distance_to_the_next_valence_band_eV": 0.03}, "ground_state": {"method": "r²SCAN", "program": "dft", "energy_above_hull_meV_per_atom": 0, "magnetic_order": "none"}, "notes_on_the_results": {"notes": ["Electrons, whose edge lies at the zone-boundary point k = (0.5, 0.5, 0.5): 4.49 mₑ at 12° from b, 8.91 at 16° from a and 58 at 2° from the normal to the ab plane, with a harmonic mean of 8.51. Their density-of-states mass, with all bands and valleys, is 8.81 mₑ. At the edge's own wavevector, the next band lies 0.13 eV higher. Among the states within 0.1 eV of the edge, that vertical distance falls to about 0.03 eV."], "on_the_method": {"known_error": "We have no test on bands as narrow as its electrons' and holes', whose masses depend strongly on the functional, and whose real carriers often hop as small polarons."}}, "run_times": {"this_property": ["r²SCAN single point with band energies, 6 runs (36 atoms, 24 k-points): from 14 s (bands at 1 k-point) to 83 s (bands at 320 k-points) on 16 vCPUs (AMD EPYC), summing to 4.2 min.", "BoltzTraP2, band interpolation and Boltzmann transport (36 atoms, 8 bands, 357 irreducible k-points): 5 s on 4 vCPUs (AMD EPYC).", "Together these used 68 vCPU-minutes."]}}